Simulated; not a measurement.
{"formula": "Na4AgTeO6", "space_group": "C2/c", "property": "orbital make-up of the electronic states", "method": {"name": "r²SCAN, with Löwdin's projections of the states", "program": "our DFT code", "known_error": "In our tests on 61 crystals, our DFT code and VASP agreed within 0.05 eV on a centre and 1 point on a share nine times in ten, but another choice of orbitals often changes a share by 10 to 60% of itself, and typically moves a centre by 0.1 eV, or by 0.3 for an early metal's d and 0.7 for a metal's p."}, "notes": ["Our DFT code projects the states on free atoms' orbitals, made orthogonal by Löwdin's method, and our own script averages over energy, so counts and shares are approximate.", "A shell's centre is the mean energy of the middle 80% of its filled states, over all its element's atoms, and its marks are the means around their 10% and 90% points. Its count includes its share of the bonds, so a formally empty shell has one too.", "What a shell has below the lowest energy that is counted, as in the 2s bands of N, O and F, is left out, so its count can be short.", "Energies are from the valence-band top, and states are counted down to −12 eV, or −17 for Te 5s. A shell may have gaps between its marks, so its centre is a mean and needn't be a level. Weight in a distant band can pull a mark far out, and the centre too.", "The shares of the highest filled and the lowest empty state are means over any states that are degenerate with them. Those within 0.3 eV can differ, since a flatter band nearby can outweigh that state.", "The rest of the states lies in shells that aren't named, such as most elements' outer s, or in no orbital, as between the atoms. Most metals' empty p shells aren't projected on, so their neighbours' counts and shares take in part of that weight.", "These states are calculated without spin–orbit coupling, which would split Te 5p.", "The remaining notes are on the crystal's structure and ground state.", "r²SCAN can choose the wrong magnetic order, or give one to a crystal that really has none."], "caution": "The crystal's structure or ground state is in some doubt; see the notes after the results.", "structure": {"cell": {"a": 5.664, "b": 10.002, "c": 10.751, "beta": 102.92}, "sites": [["Na", "4e", 0, 0.2331, 0.25], ["Na", "4e", 0, 0.5731, 0.25], ["Na", "8f", 0.2458, 0.4157, 0.4987], ["Ag", "4c", 0.25, 0.25, 0], ["Te", "4e", 0, 0.9075, 0.25], ["O", "8f", 0.0912, 0.2344, 0.6392], ["O", "8f", 0.1062, 0.0398, 0.1489], ["O", "8f", 0.1744, 0.3975, 0.1351]], "relaxed_in": "r²SCAN", "starting_structure": "a guess, made by putting other elements into another crystal's structure, and relaxing or resizing it with learned potentials"}, "values": {"filled_shells": {"Ag 4d": {"electrons_per_atom": 9.5, "centre_eV": -3.56, "lower_mark_eV": -5.4, "upper_mark_eV": -1.6}, "Te 5s": {"electrons_per_atom": 0.7, "centre_eV": -9.66, "lower_mark_eV": -9.8, "upper_mark_eV": -9.2}, "Te 5p": {"electrons_per_atom": 1.3, "centre_eV": -5.65, "lower_mark_eV": -6.2, "upper_mark_eV": -3.8}, "O 2p": {"electrons_per_atom": 5.1, "centre_eV": -2.82, "lower_mark_eV": -5.7, "upper_mark_eV": -1.2}}, "shares_within_0.3_eV_of_the_valence_band_top_percent": {"O 2p": 66, "Ag 4d": 31, "the rest": 3}, "shares_within_0.3_eV_of_the_conduction_band_bottom_percent": {"O 2p": 57, "Ag 4d": 38, "Te 5p": 1, "the rest": 4}, "shares_of_the_highest_filled_state_percent": {"O 2p": 67, "Ag 4d": 31, "the rest": 2}, "shares_of_the_lowest_empty_state_percent": {"O 2p": 56, "Ag 4d": 38, "Te 5p": 1, "the rest": 5}, "other_spins_edge_below_the_valence_band_top_eV": 0.72, "other_spins_edge_above_the_conduction_band_bottom_eV": 1.35, "top_and_bottom_have_opposite_spins": true}, "ground_state": {"method": "r²SCAN", "program": "our DFT code", "energy_above_hull_meV_per_atom": 0, "magnetic_order": "ferromagnetic", "kind_of_order_is_decided_in_this_method": false}, "notes_on_the_results": {"notes": ["The remaining notes are on the crystal's structure and ground state.", "The magnetic order is undecided, since the lowest states are too close to rank with confidence.", "The gap depends on the order: in r²SCAN and on the same k-points, another state, with opposed spins and no net moment, has a gap that is 0.05 eV wider.", "Without a U, the gap in r²SCAN of a compound with moments on an open d shell can be several times too narrow."]}, "run_times": {"this_property": ["Our DFT code, r²SCAN single point with density of states (24 atoms, 108 k-points, 864-point k-mesh for the density of states, spin-polarised): 2.5 min on 16 vCPUs (Intel Xeon)."]}}